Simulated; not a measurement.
{"formula": "Zr3Mn2Pt", "space_group": "P4/mmm", "property": "magnetic ordering temperature, exchange couplings and magnons", "method": {"name": "r²SCAN linear response, with a classical Monte Carlo", "program": "The DFT code and UppASD 6.0.2"}, "notes": ["The spins are turned slightly, with all the electrons free to relax, and the energy is mapped on E = −Σ J e·e over pairs of unit vectors, so a positive J favours parallel spins.", "The Curie–Weiss temperature is much rougher than an ordering temperature, and can have the wrong sign where couplings compete.", "A coupling's neighbours are the number of such pairs that an atom of its first site has, on average.", "An element's sites are numbered as they come in the structure.", "The values leave out spin–orbit coupling.", "The remaining notes are on the crystal's structure and ground state.", "r²SCAN can give a metal moments that are too large, or that the real one lacks, and can choose the wrong order.", "r²SCAN's large moments on Mn made several metals' volumes over 5% too large in our tests."], "caution": "Some of these results are doubtful; see the notes after them.", "values": {"neel_temperature_K": 929, "mean_field_temperature_K": 1390, "curie_weiss_temperature_K": 1370, "model_keeps_the_order": true, "magnon_bandwidth_meV": 472, "mean_spins_with_what_they_induce_μB": {"Mn": 2.3}, "chief_couplings": [{"pair": "Mn–Mn", "distance_Å": 3.3, "neighbours": 4, "spins": "parallel", "J_meV": 55.0}, {"pair": "Mn–Mn", "distance_Å": 3.53, "neighbours": 1, "spins": "parallel", "J_meV": 60.0}, {"pair": "Mn–Mn", "distance_Å": 4.67, "neighbours": 4, "spins": "parallel", "J_meV": 5.3}, {"pair": "Mn–Mn", "distance_Å": 4.83, "neighbours": 4, "spins": "parallel", "J_meV": 6.5}, {"pair": "Mn–Mn", "distance_Å": 5.86, "neighbours": 4, "spins": "parallel", "J_meV": -6.3}, {"pair": "Mn–Mn", "distance_Å": 6.61, "neighbours": 4, "spins": "parallel", "J_meV": 11.7}, {"pair": "Mn–Mn", "distance_Å": 6.72, "neighbours": 1, "spins": "opposed", "J_meV": 15.0}]}, "structure": {"cell": {"a": 3.304, "c": 10.248}, "sites": [["Zr", "1a", 0, 0, 0], ["Zr", "2g", 0, 0, 0.3352], ["Mn", "2h", 0.5, 0.5, 0.1722], ["Pt", "1d", 0.5, 0.5, 0.5]], "relaxed_in": "r²SCAN", "starting_structure": "a guess, made by putting other elements into a known structure and scaling its cell"}, "ground_state": {"method": "r²SCAN", "program": "dft", "energy_above_hull_meV_per_atom": 133, "magnetic_order": "antiferromagnetic"}, "notes_on_the_results": {"notes": ["In this calculation it is a metal. The moments on Zr1 (0.83 μB) and Zr2 (0.57 μB) count as induced, and not as spins. Induced moments are by Hirshfeld's partitioning.", "All of one atom's couplings add up to: Mn +360 meV. In such a sum each counts as positive where it favours this order. The model fades them out between 12 and 24 Å, and each sum is of the faded ones, though the chief couplings are given whole. In the model, parallel spins lie 2.3 meV per spin above this order, with the structure held.", "In the model this order is stable against every small turn, so no spiral, canting or other order lies lower.", "The magnons are from linear spin-wave theory without anisotropy, and long waves travel at 12 km/s in the fastest direction. The long waves' speed in the slowest direction couldn't be settled. But the long waves depend too much on distant couplings for that to be given as a value. The higher magnons would be broadened by the electrons' spin flips.", "The response is on a k-mesh of 675 points, with a smearing of 0.1 eV.", "A metal's distant couplings converge slowly. In our test on 142 metals of up to 16 atoms, by the force theorem, a k-mesh 1.5 times as fine, with the couplings faded out by 36 Å, changed the mean-field temperature by a median 1%. It changed those stiffnesses and magnon speeds that we would give as values by a median 3%, and one in ten by over 14%, and it reversed the order's stability against small turns in 9 of the metals.", "With all its spins parallel, the crystal lies 5.0 meV per spin above this order in r²SCAN, which is far more than in the model. The long magnons' speed rests on that energy, so the model's is doubtful."]}, "run_times": {"this_property": ["r²SCAN single point (12 atoms, 64 k-points, spin-polarised, light settings): 26 s on 4 vCPUs (Intel Xeon).", "r²SCAN single point with exchange couplings (12 atoms, 675 k-points, spin-polarised): 6.8 min on 16 vCPUs (Intel Xeon).", "UppASD, classical Heisenberg Monte Carlo temperature scan with the model's ground state and spin waves (4 spins and 2,072 couplings per cell, supercells of some thousands of spins): 16 min on 2 vCPUs (Intel Xeon).", "Together these used 2.4 vCPU-hours."]}}